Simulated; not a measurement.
{"material": "Pm-3m LaMg(111) on P6₃/mmc MgMoN₂(0001)", "family": "metals on semiconductors and insulators", "design": {"substrate": "MgMoN2", "film": "LaMg", "fit": 1}, "method": "One abrupt interface between two stoichiometric slabs in vacuum, at 0 K, with the film strained to the substrate. Indices are on the axes of each space group's standard setting. Each crystal was relaxed beforehand in r²SCAN+rVV10 in VASP. The learned potential PET-MAD ranked its faces and endings, and with D3 chose the arrangement, and but for magnetic metals and some other magnets set the film's thinning and inner displacements and each slab's far face, which DFT holds as they are. r²SCAN+rVV10 in our DFT code (PAW, 480 eV, dipole correction) relaxed up to 6 Å on each side of the interface, and the same atoms of each slab alone, for up to three pairs of endings. The values are those of the pair with the highest work of separation less the cost of its two cuts, which is the potential's less what the bare slabs gain in DFT. Band edges are those of the unstrained bulk crystals in HSE06, plus any spin–orbit shift from r²SCAN in VASP, lined up by the atoms' potentials in each slab's middle, and followed to the interface along any field there.", "check_against_measurements": {"summary": "The barriers were compared with published measurements on 249 pairs, whatever face was measured and with a pair's two barriers related by its measured gap, and were 0.45 eV off for electrons and 0.53 for holes (root mean square), with the largest misses on wide gaps. Their differences between two substrates under one metal beat predicting none, though for electrons only narrowly without the gaps of over 5 eV, but those between two metals on one substrate didn't: they were 0.44 eV off against 0.38, though 70% of those measured at 0.2 eV or more had the right sign. The works were compared with those of 62 pairs, mostly from liquid drops on ceramics or glass and then raised by 28% (the median by which the solid metals' calculated surface energies exceed their liquids' measured surface tensions), and were 0.76 J/m² too high on average, most of all on nitrides, SiC and diamond, and their differences were worse than predicting none (1.04 against 0.54 J/m²). The dipole is unchecked. Where two metals' barriers were calculated to differ by 0.65 eV or more, the measured difference was typically a third of that, so a ranking of metals is the calculation's, and may not hold in real contacts. The 25 electron barriers that were calculated at 0.6 eV or less, with 1.5 eV or more for holes, were 0.5 eV too low on average. About a fifth of the library was added after this comparison: most of its magnets, ordered alloys and semimetals, every crystal of over 24 atoms, and those with Pr, Nd or a noble gas. Eleven electron barriers with those metals, seven of them Cr's, were then 0.77 eV off, or 0.43 without Cr on BN, which was 2.2 eV too low. Three more were stopped unfinished.", "properties": {"electron barrier": {"bar": "missed, with an error in a change of substrate of 0.63 eV, against a bar of 0.40 and 1.31 for predicting no change", "least_change_taken_as_resolved": "0.65 eV"}, "hole barrier": {"bar": "missed, with an error in a change of substrate of 0.80 eV, against a bar of 0.40 and 1.71 for predicting no change", "least_change_taken_as_resolved": "0.8 eV"}}, "failed": {"a barrier's change between two metals on one substrate": "an error of 0.44 eV, against a bar of 0.40 and 0.38 for predicting no change", "work of separation": "an error in a change of 1.04 J/m², against a bar of 0.45 and 0.54 for predicting no change"}}, "known_limit": "Against measurements of liquid metals on crystals with a gap, this method's works of separation did worse than predicting no change. They are those of ideal, clean faces, and can be many times the measured ones, above all on diamond, SiC and nitrides.", "warnings": ["Nothing tests how far the two crystals would react in time, or whether this interface could be grown. Other faces, endings or oxygen contents can give very different values."], "caution": "Some of these results are doubtful; see the notes after them.", "substrate": {"formula": "MgMoN2", "space_group": "P6_3/mmc", "lattice_lengths_A": [2.906, 2.906, 10.504], "face": "(0001)", "cells_in_the_ending": 2, "outer_planes_before_relaxing": "Mg, N₂ at 1.3 Å, Mo₂ at 2.6 Å", "on_the_relaxed_bare_face": "each element's outermost atom lies at a depth of 0.0 Å for Mg, 1.1 Å for N and 2.4 Å for Mo", "hse06_gap_eV": 1.28, "r2scan_rvv10_gap_without_spin_orbit_coupling_eV": 0.87, "spin_orbit_coupling_included": true, "bare_ionisation_energy_eV": 3.23, "bare_electron_affinity_eV": 1.95}, "film": {"formula": "LaMg", "space_group": "Pm-3m", "lattice_lengths_A": [3.963, 3.963, 3.963], "face": "(111)", "cells_in_the_ending": 1, "outer_planes_before_relaxing": "Mg, La at 1.1 Å, Mg at 2.3 Å", "on_the_relaxed_bare_face": "each element's outermost atom lies at a depth of 0.0 Å for Mg and 1.0 Å for La", "note": "The lattice lengths are the unstrained crystal's, and the bare levels the strained film's.", "bare_work_function_eV": 3.28}, "fit": "1 cell of LaMg(111) on 4 of MgMoN₂(0001), with [01-1] along [1-210], in 29.3 Å² and 92 atoms; the film is strained by +3.7% and +3.7% in the plane and −1.3% along its normal", "values": {"electron_barrier_eV": 1.02, "hole_barrier_eV": 0.26, "work_of_separation_J_per_m2": 2.95, "shortest_distance_across_A": 2.08, "interface_dipole_eV": 0.31}, "standard_errors": {}, "definitions": {"electron_barrier_eV": "The substrate's conduction edge less the Fermi level.", "hole_barrier_eV": "The Fermi level less the substrate's valence edge.", "work_of_separation_J_per_m2": "The energy to part the interface into two relaxed slabs, with the film still strained.", "shortest_distance_across_A": "The shortest distance between an atom of the substrate and one of the film.", "interface_dipole_eV": "How far joining raises the film's levels against the substrate's, from where a common vacuum level puts them."}, "search": ["the learned potential PET-MAD, with D3's dispersion, relaxed 32 placings of 2 pairs of endings, and has a work of separation of 3.31 J/m² for this one", "MgMoN₂(0001) is made neutral by a partly filled outer plane, and ends, before relaxing and in 2 cells of its face, in Mg, N₂ at 1.3 Å, Mo₂ at 2.6 Å", "LaMg ends, before relaxing and in one cell of its face, in Mg, La at 1.1 Å, Mg at 2.3 Å"], "other_endings": ["in the same DFT with LaMg ending in La, Mg at 1.1 Å, La at 2.3 Å, which ranks 0.22 J/m² behind: electron barrier 1.14 eV, hole barrier 0.14 eV, dipole −0.47 eV and work of separation 2.72 J/m², with a bare work function of 2.62 eV for LaMg and La–N nearest across (its joined cell's furthest atom, of La, moved 0.60 Å; less sure, for a field in a slab and states deep in a bare slab's gap)"], "bonding": "shortest distance across 2.08 Å (Mg–N, the film's atom first); contacts within 1.17 times their covalent radii and 0.7 Å of both atoms' shortest: Mg–N 10.3 per nm² at 2.08–2.10 Å, La–N 3.4 per nm² at 2.92 Å, Mg–Mg 6.8 per nm² at 3.04–3.05 Å, La–Mg 13.7 per nm² at 3.14 Å", "structure": {"cell_A": [[2.906, 5.034, 0.0], [-5.813, 0.0, 0.0], [0.0, 0.0, 51.84]], "symbols": "Mg N N Mo Mo N N Mg Mg N N Mo Mo N N Mg Mg N N Mo Mo N N Mg Mg N N Mo Mo N N Mg Mg N N Mo Mo N N Mg Mg N N Mo Mo N N Mg Mg N N Mo Mo N N Mg Mg N N Mo Mo N N Mg Mg N N Mo Mo N N Mg Mg N N Mo Mo N N Mg La Mg La Mg La Mg La Mg La Mg La Mg", "substrate_atoms": 80, "positions_from_the_learned_potential_A": [[-2.9, 0.04, 6.78], [-1.45, 4.21, 7.95], [-2.9, 1.66, 8.02], [-1.45, 0.85, 9.26], [-2.91, 3.34, 9.19], [-1.45, 4.18, 10.5], [-2.91, 1.69, 10.54], [0.0, 5.03, 11.83], [-1.45, 2.52, 11.84], [-1.45, 0.84, 13.18], [-2.91, 3.36, 13.18], [-1.45, 4.19, 14.47], [-2.91, 1.68, 14.47], [-1.45, 0.84, 15.76], [-2.91, 3.36, 15.76], [-2.91, -0.0, 17.1], [-1.45, 2.52, 17.1], [-1.45, 4.19, 18.43], [-2.91, 1.68, 18.43], [-1.45, 0.84, 19.72], [-2.91, 3.36, 19.72], [-1.45, 4.19, 21.01], [-2.91, 1.68, 21.01], [-2.91, -0.0, 22.35], [-1.45, 2.52, 22.35], [-1.45, 0.84, 23.68], [-2.91, 3.36, 23.68], [-1.45, 4.19, 24.97], [-2.91, 1.68, 24.97], [-1.45, 0.84, 26.27], [-2.91, 3.36, 26.27], [-2.91, 0.0, 27.58], [-1.45, 2.52, 27.59], [-1.45, 4.2, 28.92], [-2.91, 1.67, 28.91], [-1.47, 0.83, 30.21], [-2.91, 3.35, 30.19], [-1.44, 4.2, 31.5], [-2.91, 1.66, 31.5], [-1.46, 2.52, 32.69], [0.0, 0.04, 6.78], [1.46, 4.21, 7.95], [0.0, 1.66, 8.02], [-4.36, 0.85, 9.26], [0.0, 3.34, 9.19], [1.45, 4.18, 10.5], [0.0, 1.69, 10.54], [-2.9, 5.03, 11.83], [1.45, 2.52, 11.84], [-4.36, 0.84, 13.18], [0.0, 3.36, 13.18], [1.45, 4.19, 14.47], [0.0, 1.68, 14.47], [-4.36, 0.84, 15.76], [0.0, 3.36, 15.76], [0.0, 0.0, 17.1], [1.45, 2.52, 17.1], [1.45, 4.19, 18.43], [0.0, 1.68, 18.43], [-4.36, 0.84, 19.72], [0.0, 3.36, 19.72], [1.45, 4.19, 21.01], [0.0, 1.68, 21.01], [0.0, 0.0, 22.35], [1.45, 2.52, 22.35], [-4.36, 0.84, 23.68], [0.0, 3.36, 23.68], [1.45, 4.19, 24.97], [0.0, 1.68, 24.97], [-4.36, 0.84, 26.27], [0.0, 3.36, 26.27], [-0.0, 0.0, 27.59], [1.45, 2.52, 27.59], [1.44, 4.2, 28.91], [-0.0, 1.68, 28.92], [-4.36, 0.83, 30.2], [-0.01, 3.37, 30.21], [1.43, 4.2, 31.51], [-0.0, 1.68, 31.48], [-4.36, 2.52, 32.69], [-0.02, 1.7, 45.06], [-2.93, 0.02, 44.13], [-2.93, 3.37, 43.08], [-0.03, 1.68, 41.89], [-0.03, 5.03, 40.78], [-2.93, 3.35, 39.65], [-0.02, 1.67, 38.52], [-0.01, 5.03, 37.36], [-2.92, 3.36, 36.02], [-0.01, 1.68, 35.24], [-0.01, 5.03, 34.03], [2.9, 5.03, 32.69]], "relaxed_positions_A": [[-2.9, 0.04, 6.78], [-1.45, 4.21, 7.95], [-2.9, 1.66, 8.02], [-1.45, 0.85, 9.26], [-2.91, 3.34, 9.19], [-1.45, 4.18, 10.5], [-2.91, 1.69, 10.54], [0.0, 5.03, 11.83], [-1.45, 2.52, 11.84], [-1.45, 0.84, 13.18], [-2.91, 3.36, 13.18], [-1.45, 4.19, 14.47], [-2.91, 1.68, 14.47], [-1.45, 0.84, 15.76], [-2.91, 3.36, 15.76], [-2.91, 0.0, 17.1], [-1.45, 2.52, 17.1], [-1.45, 4.19, 18.43], [-2.91, 1.68, 18.43], [-1.45, 0.84, 19.72], [-2.91, 3.36, 19.72], [-1.45, 4.19, 21.01], [-2.91, 1.68, 21.01], [-2.91, 0.0, 22.35], [-1.45, 2.52, 22.35], [-1.45, 0.84, 23.68], [-2.91, 3.36, 23.68], [-1.45, 4.19, 24.97], [-2.91, 1.68, 24.97], [-1.45, 0.84, 26.27], [-2.91, 3.36, 26.27], [-2.91, 0.0, 27.6], [-1.45, 2.52, 27.6], [-1.45, 4.2, 28.94], [-2.91, 1.67, 28.94], [-1.46, 0.83, 30.23], [-2.91, 3.36, 30.22], [-1.44, 4.2, 31.53], [-2.91, 1.66, 31.53], [-1.46, 2.52, 32.75], [0.0, 0.04, 6.78], [1.46, 4.21, 7.95], [0.0, 1.66, 8.02], [-4.36, 0.85, 9.26], [0.0, 3.34, 9.19], [1.45, 4.18, 10.5], [0.0, 1.69, 10.54], [-2.9, 5.03, 11.83], [1.45, 2.52, 11.84], [-4.36, 0.84, 13.18], [0.0, 3.36, 13.18], [1.45, 4.19, 14.47], [0.0, 1.68, 14.47], [-4.36, 0.84, 15.76], [0.0, 3.36, 15.76], [0.0, 0.0, 17.1], [1.45, 2.52, 17.1], [1.45, 4.19, 18.43], [0.0, 1.68, 18.43], [-4.36, 0.84, 19.72], [0.0, 3.36, 19.72], [1.45, 4.19, 21.01], [0.0, 1.68, 21.01], [0.0, 0.0, 22.35], [1.45, 2.52, 22.35], [-4.36, 0.84, 23.68], [0.0, 3.36, 23.68], [1.45, 4.19, 24.97], [0.0, 1.68, 24.97], [-4.36, 0.84, 26.27], [0.0, 3.36, 26.27], [-0.0, 0.0, 27.6], [1.45, 2.52, 27.6], [1.45, 4.2, 28.94], [-0.0, 1.68, 28.94], [-4.35, 0.83, 30.23], [-0.0, 3.36, 30.23], [1.44, 4.2, 31.53], [-0.0, 1.68, 31.5], [-4.35, 2.52, 32.75], [-0.0, 1.71, 45.11], [-2.91, 0.03, 44.17], [-2.91, 3.37, 43.12], [-0.01, 1.69, 41.93], [-0.01, 5.04, 40.83], [-2.91, 3.35, 39.7], [-0.01, 1.68, 38.57], [-0.01, 5.03, 37.38], [-2.91, 3.35, 36.16], [-0.01, 1.68, 35.28], [-0.0, 5.03, 33.93], [2.91, 5.03, 32.75]], "largest_force_eV_per_A": 0.032}, "notes_on_the_results": {"warnings": ["The slab of MgMoN₂ carries a field, by which its levels are put 0.21 eV lower at the interface than in its middle. The values are less sure for that.", "Alone, the slab of MgMoN₂ has states deep in its gap, as a face that isn't fully reconstructed does. Its bare levels, the dipole and the work may therefore be far from a real surface's, and so may the line-up where the crystals hardly bond.", "The joined cell has rearranged, moving an atom of Mg in LaMg by 1.7 Å, and another search could end elsewhere."]}, "run_times": ["structure search with the learned potential PET-MAD and D3 (92 atoms): 184 s on 16 vCPUs (AMD EPYC).", "r²SCAN+rVV10 potentials and edges of a bulk crystal in our DFT code (8 atoms): 4 s on 16 vCPUs (AMD EPYC).", "HSE06 band edges of a bulk crystal in our DFT code (8 atoms): 5 s on 16 vCPUs (AMD EPYC).", "r²SCAN+rVV10 relaxation of a slab in our DFT code, 5 runs (12 to 92 atoms): 41 to 263 s each on 16 vCPUs (AMD EPYC).", "r²SCAN+rVV10 single point of a slab in our DFT code, 5 runs (12 to 92 atoms): 13 to 267 s each on 16 vCPUs (AMD EPYC, Intel Xeon)."]}